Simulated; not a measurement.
{"title": "Electromigration barriers: the Ti antisite with a vacancy in TiSi", "crystal": {"formula": "TiSi", "structure": "FeB type", "space group": "Pnma (62)", "r²SCAN conventional cell's edges in Å, and its angles": [6.506, 3.631, 4.99, 90.0, 90.0, 90.0]}, "method": "Plane-wave PAW DFT in our DFT code, in a periodic cell of 96 sites, at the perfect crystal's lattice at 0 K, with no spin–orbit coupling or zero-point energy. The learned potential PET-MAD proposed the starting structures, and gives none of the values. Structures and vibrations are r²SCAN's, without spin, with 0.25 eV of Gaussian smearing and k-points about 0.21 Å⁻¹ apart. Energies are single points on an interpolated mesh that is three times as fine, extrapolated from 0.15 eV of smearing to none, each with a search for lower electronic and magnetic states at 0.31 Å⁻¹. PBEsol and RPBE take those structures, scaled to their own volumes of the crystal. The smooth cutoff's middle is 360 eV in r²SCAN and 360 eV in the others. Each energy is corrected to zero pressure, by r²SCAN's stress and bulk modulus. The vibrations of the saddle of hop 10, the saddle of hop 11 and the saddle of hop 17 were run separately, in 40 minutes on an H100, and aren't among its listed runs.", "lab_check": "This method missed its lab check. The main method differed from the measured values of 12 energies of vacancies' formation and migration by 12% on average; 5 elements' activation energies of self-diffusion by 3% on average; 5 elements' diffusion coefficients at high temperatures by a factor of 6.9 on average (all too low); 7 tracers' activation energies in compounds by 27% on average (5 too high); and 4 tracers' diffusion coefficients in compounds by a factor of 110 on average (all too low). Those are in Al, Co, Cu, Mo, MoSi2, Ni2Si, Ni3Al, NiAl, TiAl and W, and we found no firm value for Ru, Rh or Ir. Only the compounds' tracers were outside our limits. Compounds were taken as exactly stoichiometric, though a slight excess of one element can move their energies by more than these misses.", "our_tests": "In r²SCAN, in five or six crystals of high symmetry, cells of over twice the size moved 24 single defects' formation energies by 2% on average (0.13 eV at most), and 10 vacancies' barriers by 2% (0.08 eV). One of those cells' 9 searches for an interstitial missed its lowest form, by 0.2 eV. Denser k-points moved such energies by under 1% on average, and prefactors by up to threefold. A second search, on another potential, repeated 20 of 20 defects' barriers, and VASP's single points differed on 13 by under 1% on average (0.04 eV at most). A search can still miss a lower form or route. ", "about": "As this defect travels it carries 2 Si atoms the other way and 1 Ti atom with it. A migration barrier is the highest saddle of the lowest route found on which the defect advances without end, over the lowest form that has the same atoms, which needn't lie on that route. How much it carries depends on its number too, so the activation energy adds its formation energy, with atoms taken from or given to the bulk. That is an effective energy at 300 °C, with the chemical potentials that the bulk's single defects set at the exact composition. Rates are from classical harmonic transition-state theory, with the forms in equilibrium with each other, and are poor for barriers under about 0.15 eV. All methods use r²SCAN's vibrations of all the free atoms, in which any mode under 1.0 THz counts as that, but for a saddle's unstable one. Diffusion is that of a walk on the listed hops. A hop with no prefactor of its own takes that of r²SCAN's limiting one, and a form with no vibrations of its own takes the entropy of r²SCAN's lowest. The walk's count of parallel paths can be threefold off. The temperatures stand for a working chip, an accelerated test and the hottest step in making its wiring, at zero pressure. The current's force isn't calculated here. Lengths are in Å, volumes in Å³, charges in e and moments in μB. Bader charges are rough, and are left out where the program found their basins unstable.", "search": {"about": "The potential tried hops of near atoms of either element into an empty site, and of two in a chain where one alone fell back. The defect had to stay within about 5 Å across, with at most three further misplaced atoms or empty sites. It sought no saddle over 7 eV. r²SCAN screened the likely hops by single points, and refined the lowest routes by climbing-image elastic bands.", "on the potential": {"forms": 117, "elastic bands": 262}, "in r²SCAN": {"single points": 46, "relaxations": 15, "elastic bands": 18}}, "effective formation energy of its lowest form, eV": {"r²SCAN": 4.82, "PBEsol": 4.85, "RPBE": 4.49, "spread": "0.36 eV, or 8% of their mean size"}, "binding energy of form 1 against its parts far apart (Si vacancy and Ti on Si's site), in eV, positive if bound": {"r²SCAN": 0.87, "PBEsol": 0.87, "RPBE": 0.78}, "supercell": [[6.5063, 0.0, 9.9791], [6.5063, 0.0, -9.9791], [6.5063, 10.8941, 0.0]], "perfect crystal, in r²SCAN": {"Si": {"mean Bader charge": -1.25, "mean Bader volume": 18.8}, "Ti": {"mean Bader charge": 1.25, "mean Bader volume": 10.6}}, "forms, with energies over each method's lowest": [{"form": 1, "energy, eV": {"r²SCAN": 0.0, "PBEsol": 0.0, "RPBE": 0.0}, "in r²SCAN": {"parts": [{"part": "Si vacancy", "neighbours": {"Ti": "1 at 1.20, 3 at 2.51, 2 at 2.73, 1 at 2.87, 1 at 2.90", "Si": "1 at 2.24"}, "neighbours in the perfect cell": {"Si": "2 at 2.39", "Ti": "1 at 2.56, 4 at 2.57, 1 at 2.72, 1 at 2.76"}, "neighbours' mean Bader charges": {"Ti": 1.0, "Si": -1.63}}, {"part": "Ti on Si's site", "neighbours": {"Ti": "2 at 2.54, 2 at 2.55", "Si": "2 at 2.68"}, "Bader charge": 0.27, "Bader volume": 16.6, "moment": 1.02}], "the parts' distances from each other, from an antisite's lattice site": [2.39], "other atoms far off any site, with that distance": [["Ti", 1.19]], "structure": {"elements, in order": "Si46Ti49", "positions": [[2.9869, 2.7418, 0.6825], [6.2401, 2.7366, 1.7608], [6.8101, 0.9324, -6.7546], [10.0255, 0.8895, -0.6823], [6.2022, 2.6986, 6.7549], [6.7725, 0.8948, -1.7608], [10.0371, 0.9031, 4.2726], [9.4603, 2.7243, 0.7109], [12.6866, 2.725, 1.7622], [6.7928, 0.9139, 3.2177], [3.5522, 0.907, -0.7108], [9.4817, 2.728, 5.7065], [6.2196, 2.7174, -3.2178], [6.8322, 0.9062, 8.2168], [10.0371, 4.5211, -0.743], [9.4821, 6.2938, -4.2946], [12.7089, 6.3335, -3.2278], [6.8097, 4.5245, -1.7892], [10.0412, 4.5517, 4.2662], [9.4748, 6.3573, 0.711], [12.7113, 6.3687, 1.7736], [6.844, 4.5748, 3.1866], [3.5456, 4.5561, -0.7348], [9.4761, 6.3772, 5.7054], [6.2364, 6.3382, -3.2341], [13.2953, 4.5244, -1.7865], [10.0368, 8.2314, 4.2945], [9.4819, 10.0042, 0.7431], [12.7092, 10.0008, 1.7891], [13.3164, 8.1919, -6.7514], [10.0125, 4.3952, -5.6522], [15.9787, 6.3561, 0.7199], [6.2354, 6.3727, 1.7639], [13.253, 4.5609, 3.2129], [16.5527, 8.1694, -0.72], [16.0129, 10.1302, -4.327], [12.7721, 9.9644, 6.7662], [13.2836, 8.1528, -1.7642], [10.0426, 8.1481, -5.7055], [15.9732, 9.9692, 0.7349], [12.7298, 10.0009, -8.1926], [13.2825, 8.187, 3.234], [10.0442, 8.1681, -0.7112], [9.4776, 9.9736, -4.2662], [12.6751, 9.9508, -3.1868], [6.8076, 8.1566, -1.7737], [4.3766, 0.9503, 1.9099], [8.5392, 2.8071, -6.98], [5.5137, 2.792, 4.324], [1.1529, 0.922, 0.6517], [10.9793, 0.8238, -2.9986], [8.636, 2.6811, -1.91], [11.8597, 2.7091, -0.6516], [7.4997, 0.8396, -4.3238], [10.8805, 0.8999, 1.86], [8.6294, 2.724, 3.1283], [5.3466, 2.7233, -5.6372], [7.6474, 0.8984, 0.6418], [4.3832, 0.9071, -3.1283], [8.6382, 2.7313, 8.1192], [5.3652, 2.7329, -0.6418], [7.6658, 0.908, 5.6371], [10.8934, 4.4676, -3.1637], [8.6264, 6.3365, -1.8714], [11.8602, 6.3389, -0.6474], [7.6722, 4.4695, -4.3701], [10.8846, 4.5491, 1.8441], [8.6357, 6.3926, 3.1335], [11.8482, 6.3804, 4.3502], [7.6567, 4.5492, 0.6189], [10.9091, 4.5492, 6.8358], [15.1156, 6.3646, -1.8608], [5.3727, 6.3559, -0.6506], [7.6605, 4.5365, 5.6284], [10.8926, 8.1889, 1.8714], [8.6255, 10.0579, 3.1636], [11.847, 10.0555, 4.37], [7.6589, 8.1866, 0.6472], [4.4121, 4.5509, 1.8579], [8.6099, 6.333, -6.8419], [11.8548, 6.3252, -5.6508], [14.1442, 4.54, 0.6353], [10.909, 8.1922, 6.8417], [15.1069, 9.9746, -1.8581], [18.3872, 9.9853, -0.6353], [14.1705, 8.2003, -4.3285], [10.9095, 8.1607, -8.1184], [15.1159, 9.9761, 3.1432], [11.8582, 9.9885, -5.6285], [14.1461, 8.1694, 0.6505], [10.8833, 8.1327, -3.1336], [8.6343, 9.9762, -1.8441], [11.8622, 9.9763, -0.619], [14.1769, 8.1448, 5.6287], [3.2539, 1.8151, 4.9887]]}}}, {"form": 2, "energy, eV": {"r²SCAN": 0.6, "PBEsol": 0.6, "RPBE": 0.53}, "in r²SCAN": {"parts": ["Si vacancy", {"part": "Ti on Si's site", "moment": 0.85}], "the parts' distances from each other, from an antisite's lattice site": [4.99], "other atoms far off any site, with that distance": [["Ti", 0.73], ["Ti", 0.65]]}}, {"form": 3, "energy, eV": {"r²SCAN": 0.68, "PBEsol": 0.61, "RPBE": 0.54}, "in r²SCAN": {"parts": ["Si vacancy", {"part": "Ti on Si's site", "moment": 0.71}], "the parts' distances from each other, from an antisite's lattice site": [4.99]}}, {"form": 4, "energy, eV": {"r²SCAN": 0.71, "PBEsol": 0.69, "RPBE": 0.61}, "in r²SCAN": {"parts": ["Si vacancy", {"part": "Ti on Si's site", "moment": 0.77}], "the parts' distances from each other, from an antisite's lattice site": [4.02]}}, {"form": 5, "energy, eV": {"r²SCAN": 0.72, "PBEsol": 0.71, "RPBE": 0.62}, "in r²SCAN": {"parts": ["Si vacancy", {"part": "Ti on Si's site", "moment": 0.84}], "the parts' distances from each other, from an antisite's lattice site": [4.09]}}, {"form": 6, "energy, eV": {"r²SCAN": 0.74, "PBEsol": 0.73, "RPBE": 0.65}, "in r²SCAN": {"parts": ["Si vacancy", {"part": "Ti on Si's site", "moment": 0.82}], "the parts' distances from each other, from an antisite's lattice site": [4.99]}}, {"form": 7, "energy, eV": {"r²SCAN": 0.75, "PBEsol": 0.68, "RPBE": 0.62}, "in r²SCAN": {"parts": ["Si vacancy", {"part": "Ti on Si's site", "moment": 0.71}], "the parts' distances from each other, from an antisite's lattice site": [4.09]}}, {"form": 8, "energy, eV": {"r²SCAN": 0.8, "PBEsol": 0.79, "RPBE": 0.71}, "in r²SCAN": {"parts": ["Si vacancy", {"part": "Ti on Si's site", "moment": 0.82}], "the parts' distances from each other, from an antisite's lattice site": [3.63]}}, {"form": 9, "energy, eV": {"r²SCAN": 0.81, "PBEsol": 0.78, "RPBE": 0.7}, "in r²SCAN": {"parts": ["Si vacancy", {"part": "Ti on Si's site", "moment": -0.73}], "the parts' distances from each other, from an antisite's lattice site": [5.11]}}, {"form": 10, "energy, eV": {"r²SCAN": 0.81, "PBEsol": 0.76, "RPBE": 0.74}, "in r²SCAN": {"parts": ["Ti vacancy", {"part": "Ti on Si's site", "moment": 0.69}, {"part": "Ti on Si's site", "moment": 0.94}], "the parts' distances from each other, from an antisite's lattice site": [2.57, 2.56, 4.09], "other atoms far off any site, with that distance": [["Ti", 0.78], ["Ti", 0.78]]}}, {"form": 11, "energy, eV": {"r²SCAN": 0.88, "PBEsol": 0.84, "RPBE": 0.76}, "in r²SCAN": {"parts": ["Si vacancy", {"part": "Ti on Si's site", "moment": 0.71}], "the parts' distances from each other, from an antisite's lattice site": [4.91]}}, {"form": 12, "energy, eV": {"r²SCAN": 0.94, "PBEsol": 0.92, "RPBE": 0.84}, "in r²SCAN": {"parts": ["Si vacancy", {"part": "Ti on Si's site", "moment": 0.81}], "the parts' distances from each other, from an antisite's lattice site": [4.91]}}, {"form": 13, "energy, eV": {"r²SCAN": 0.98, "PBEsol": 0.9, "RPBE": 0.83}, "in r²SCAN": {"parts": ["Si vacancy", {"part": "Ti on Si's site", "moment": 0.75}], "the parts' distances from each other, from an antisite's lattice site": [3.42]}}, {"form": 14, "energy, eV": {"r²SCAN": 0.99, "PBEsol": 0.94, "RPBE": 0.87}, "in r²SCAN": {"parts": ["Ti vacancy", {"part": "Ti on Si's site", "moment": 0.43}, {"part": "Ti on Si's site", "moment": 0.83}], "the parts' distances from each other, from an antisite's lattice site": [2.57, 2.56, 4.02], "other atoms far off any site, with that distance": [["Ti", 0.74], ["Ti", 0.71]]}}, {"form": 15, "energy, eV": {"r²SCAN": 1.24, "PBEsol": 1.14, "RPBE": 1.04}, "in r²SCAN": {"parts": ["Ti vacancy", {"part": "Ti on Si's site", "moment": 0.4}, {"part": "Ti on Si's site", "moment": 0.41}], "the parts' distances from each other, from an antisite's lattice site": [2.57, 2.57, 3.63], "other atoms far off any site, with that distance": [["Ti", 0.85], ["Ti", 0.83]]}}], "hops, with energies likewise": [{"hop": 1, "from form": 2, "to form": 3, "moves": ["Ti goes 1.63 Å, from Si's site to Ti's site", "Ti goes 1.51 Å along about ⟨120⟩, from Ti's site to Si's site"], "saddle, eV": {"r²SCAN": 0.8, "PBEsol": 0.72, "RPBE": 0.68}}, {"hop": 2, "from form": 5, "to form": 10, "moves": ["Ti goes 1.68 Å along about ⟨120⟩, from Ti's site to Si's site"], "saddle, eV": {"r²SCAN": 0.92, "PBEsol": 0.88, "RPBE": 0.82}}, {"hop": 3, "from form": 10, "to form": 7, "moves": ["Ti goes 1.62 Å, from Si's site to Ti's site"], "saddle, eV": {"r²SCAN": 0.99, "PBEsol": 0.89, "RPBE": 0.87}}, {"hop": 4, "from form": 8, "to form": 15, "moves": ["Ti goes 1.62 Å along about ⟨120⟩, from Ti's site to off the sites"], "saddle, eV": {"r²SCAN": 1.24, "PBEsol": 1.15, "RPBE": 1.06}}, {"hop": 5, "from form": 14, "to form": 4, "moves": ["Ti goes 1.82 Å, from Si's site to Ti's site"], "saddle, eV": {"r²SCAN": 1.23, "PBEsol": 1.22, "RPBE": 1.11}}, {"hop": 6, "from form": 4, "to form": 14, "moves": ["Ti goes 1.85 Å, from Ti's site to Si's site"], "saddle, eV": {"r²SCAN": 1.34, "PBEsol": 1.25, "RPBE": 1.18}}, {"hop": 7, "from form": 7, "to form": 9, "moves": ["Si goes 2.13 Å, from Si's site to Si's site"], "saddle, eV": {"r²SCAN": 1.58, "PBEsol": 1.41, "RPBE": 1.34}}, {"hop": 8, "from form": 1, "to form": 8, "moves": ["Si goes 2.1 Å, from Si's site to Si's site", "Ti goes 1.29 Å, from off the sites to Si's site"], "saddle, eV": {"r²SCAN": 1.56, "PBEsol": 1.39, "RPBE": 1.32}, "r²SCAN Vineyard prefactor from form 1, THz": 4.5}, {"hop": 9, "from form": 3, "to form": 5, "moves": ["Si goes 2.19 Å, from Si's site to Si's site"], "saddle, eV": {"r²SCAN": 1.57, "PBEsol": 1.43, "RPBE": 1.37}}, {"hop": 10, "from form": 4, "to form": 6, "moves": ["Si goes 2.25 Å, from Si's site to Si's site"], "saddle, eV": {"r²SCAN": 1.68, "PBEsol": 1.54, "RPBE": 1.45}, "r²SCAN Vineyard prefactor from form 1, THz": 8.1}, {"hop": 11, "from form": 5, "to form": 13, "moves": ["Si goes 2.18 Å, from Si's site to Si's site"], "saddle, eV": {"r²SCAN": 1.7, "PBEsol": 1.54, "RPBE": 1.46}, "r²SCAN Vineyard prefactor from form 1, THz": 7.3}, {"hop": 12, "from form": 2, "to form": 12, "moves": ["Si goes 2.27 Å, from Si's site to Si's site"], "saddle, eV": {"r²SCAN": 1.71, "PBEsol": 1.57, "RPBE": 1.48}}, {"hop": 13, "from form": 11, "to form": 12, "moves": ["Ti goes 2.84 Å along about ⟨10-1⟩, from Si's site to Ti's site", "Ti goes 2.52 Å along about ⟨-121⟩, from Ti's site to Si's site"], "saddle, eV": {"r²SCAN": 2.28, "PBEsol": 2.28, "RPBE": 2.08}}, {"hop": 14, "from form": 5, "to form": 7, "moves": ["Ti goes 2.79 Å, from Ti's site to Si's site", "Ti goes 2.53 Å, from Si's site to Ti's site"], "saddle, eV": {"r²SCAN": 2.4, "PBEsol": 2.28, "RPBE": 2.13}}, {"hop": 15, "from form": 7, "to form": 1, "moves": ["Si goes 3.32 Å along about ⟨201⟩, from Si's site to Si's site", "Ti goes 1.32 Å, from Si's site to off the sites"], "saddle, eV": {"r²SCAN": 2.89, "PBEsol": 2.79, "RPBE": 2.55}}, {"hop": 16, "from form": 1, "to form": 11, "moves": ["Si goes 3.39 Å along about ⟨20-1⟩, from Si's site to Si's site", "Ti goes 1.29 Å, from off the sites to Si's site"], "saddle, eV": {"r²SCAN": 3.14, "PBEsol": 3.01, "RPBE": 2.78}, "r²SCAN Vineyard prefactor from form 1, THz": 6.4}, {"hop": 17, "from form": 5, "to form": 4, "moves": ["Si goes 3.36 Å along about ⟨201⟩, from Si's site to Si's site"], "saddle, eV": {"r²SCAN": 3.24, "PBEsol": 3.23, "RPBE": 2.92}, "r²SCAN Vineyard prefactor from form 1, THz": 20.0}], "directions": {"along a": {"the hops in one period of r²SCAN's route, each in some orientation and sense": [16, 13, 12, 1, 9, 14, 15, 16, 13, 12, 1, 9, 14, 15], "limiting hop": {"r²SCAN": 16, "PBEsol": 16, "RPBE": 16}, "migration barrier, eV": {"r²SCAN": 3.14, "PBEsol": 3.01, "RPBE": 2.78, "spread": "0.37 eV, or 12% of their mean size"}, "activation energy, with its formation, eV": {"r²SCAN": 7.96, "PBEsol": 7.86, "RPBE": 7.27, "spread": "0.69 eV, or 9% of their mean size"}, "r²SCAN migration volume": 9.7, "rates": {"r²SCAN unstable mode, i THz": 3.2, "r²SCAN Vineyard prefactor from form 1, in the fixed cell, THz": 6.4, "prefactor with thermal expansion, as used, THz": 140.0, "log10 of the passages over one such saddle each way, per second, over the number of defects in the lowest form": {"100 °C": {"r²SCAN": -28.3, "PBEsol": -26.5, "RPBE": -23.4, "spread": 4.9}, "300 °C": {"r²SCAN": -13.5, "PBEsol": -12.3, "RPBE": -10.3, "spread": 3.2}, "400 °C": {"r²SCAN": -9.4, "PBEsol": -8.4, "RPBE": -6.6, "spread": 2.8}}}, "log10 of the defect's own diffusion coefficient at 300 °C, in cm²/s": {"r²SCAN": -27.9, "PBEsol": -27.0, "RPBE": -24.8}, "limiting saddle, in r²SCAN": {"moving atoms": [{"element": "Si", "off the straight line": 0.55, "neighbours": {"Ti": "1 at 2.28, 1 at 2.29, 1 at 2.56, 1 at 2.63, 1 at 2.68, 1 at 2.77", "Si": "1 at 2.94"}, "Bader charge": -1.29, "Bader volume": 21.2}, {"element": "Ti", "off the straight line": 0.04, "neighbours": {"Ti": "1 at 2.56, 1 at 2.57, 1 at 2.61, 1 at 2.76, 1 at 2.95, 2 at 3.00", "Si": "1 at 2.57, 1 at 2.63, 1 at 2.95"}, "Bader charge": 0.44, "Bader volume": 14.9, "moment": 0.66}], "structure": {"elements, in order": "Si46Ti49", "positions": [[2.9849, 2.7347, 0.6977], [6.2526, 2.7403, 1.7642], [6.7939, 0.9006, -6.7714], [10.0172, 0.8864, -0.6912], [6.217, 2.698, 6.7827], [6.7358, 0.9611, -1.8872], [10.0668, 0.9085, 4.2817], [9.4429, 2.7222, 0.7096], [12.68, 2.7201, 1.7787], [6.7832, 0.9224, 3.2236], [3.5553, 0.9065, -0.7124], [9.5576, 2.7259, 5.7336], [7.8983, 2.7332, -4.3399], [6.8259, 0.9085, 8.2236], [10.0208, 4.5261, -0.7467], [9.5471, 6.3474, -4.276], [12.7149, 6.3173, -3.2187], [6.7411, 4.4573, -1.9276], [10.0626, 4.5412, 4.2712], [9.4662, 6.3512, 0.7143], [12.7027, 6.3792, 1.7546], [6.8637, 4.578, 3.1784], [3.5544, 4.5493, -0.7175], [9.4723, 6.3613, 5.7175], [6.1465, 6.4326, -3.1317], [13.3011, 4.5198, -1.7726], [10.0469, 8.184, 4.2876], [9.4782, 9.9993, 0.736], [12.725, 9.9935, 1.8015], [13.3204, 8.1806, -6.7476], [9.9886, 4.3647, -5.6047], [15.9785, 6.3488, 0.733], [6.2351, 6.3681, 1.7715], [13.2256, 4.5896, 3.1708], [16.5473, 8.1678, -0.6957], [16.0785, 10.0139, -4.2897], [12.7573, 9.984, 6.7823], [13.2805, 8.1195, -1.735], [10.0473, 8.1598, -5.7054], [15.9671, 9.976, 0.7479], [12.7272, 9.9889, -8.1987], [13.2908, 8.1786, 3.2337], [10.0417, 8.1655, -0.7039], [9.4809, 9.9798, -4.2565], [12.6321, 9.8966, -3.1184], [6.7978, 8.1979, -1.7282], [4.39, 0.929, 1.8876], [8.5024, 2.8112, -6.951], [5.5647, 2.8451, 4.3537], [1.1472, 0.9197, 0.6534], [10.9625, 0.8343, -3.0234], [8.6488, 2.6773, -1.8949], [11.8521, 2.712, -0.6443], [7.5396, 0.4725, -4.389], [10.8869, 0.9024, 1.8636], [8.6446, 2.7147, 3.1384], [5.4342, 2.7338, -5.5952], [7.6265, 0.8919, 0.613], [4.3859, 0.8742, -3.121], [8.6482, 2.7276, 8.1236], [5.3727, 2.7279, -0.6343], [7.6855, 0.9212, 5.6443], [10.9036, 4.4776, -3.1476], [8.5867, 6.3546, -1.8624], [11.8463, 6.3266, -0.6452], [7.5545, 4.9804, -4.4456], [10.8809, 4.5446, 1.8432], [8.6394, 6.3787, 3.1351], [11.8432, 6.3944, 4.3735], [7.6329, 4.5575, 0.5749], [10.8946, 4.5845, 6.8527], [15.1226, 6.3544, -1.8456], [5.3704, 6.3554, -0.6186], [7.6753, 4.5161, 5.6278], [10.8963, 8.1874, 1.8649], [8.6616, 10.0321, 3.1691], [11.8544, 10.0187, 4.3698], [7.6635, 8.1768, 0.6647], [4.4049, 4.5423, 1.8894], [8.627, 6.3362, -6.8367], [11.8639, 6.3261, -5.6504], [14.1411, 4.5343, 0.6441], [10.8879, 8.1902, 6.8778], [15.081, 9.9575, -1.8394], [18.3712, 9.9993, -0.6239], [14.1621, 8.1727, -4.3145], [10.9114, 8.1572, -8.1127], [15.1173, 9.9851, 3.1578], [11.852, 9.958, -5.6119], [14.1539, 8.172, 0.6587], [10.8803, 8.13, -3.1128], [8.6364, 9.982, -1.8415], [11.8716, 9.9823, -0.5982], [14.1682, 8.1711, 5.6533], [3.4338, 1.4271, 4.6298]]}}}, "along b": {"the hops in one period of r²SCAN's route, each in some orientation and sense": [8, 4, 4, 8, 8, 4, 4, 8], "limiting hop": {"r²SCAN": 8, "PBEsol": 8, "RPBE": 8}, "migration barrier, eV": {"r²SCAN": 1.56, "PBEsol": 1.39, "RPBE": 1.32, "spread": "0.24 eV, or 17% of their mean size"}, "activation energy, with its formation, eV": {"r²SCAN": 6.38, "PBEsol": 6.24, "RPBE": 5.81, "spread": "0.57 eV, or 9% of their mean size"}, "r²SCAN migration volume": 3.5, "rates": {"r²SCAN unstable mode, i THz": 4.9, "r²SCAN Vineyard prefactor from form 1, in the fixed cell, THz": 4.5, "prefactor with thermal expansion, as used, THz": 13.0, "log10 of the passages over one such saddle each way, per second, over the number of defects in the lowest form": {"100 °C": {"r²SCAN": -8.0, "PBEsol": -5.7, "RPBE": -4.7, "spread": 3.3}, "300 °C": {"r²SCAN": -0.6, "PBEsol": 0.9, "RPBE": 1.5, "spread": 2.1}, "400 °C": {"r²SCAN": 1.4, "PBEsol": 2.7, "RPBE": 3.2, "spread": 1.8}}}, "log10 of the defect's own diffusion coefficient at 300 °C, in cm²/s": {"r²SCAN": -16.2, "PBEsol": -14.7, "RPBE": -14.1}, "limiting saddle, in r²SCAN": {"moving atoms": [{"element": "Si", "off the straight line": 0.06, "neighbours": {"Ti": "1 at 2.47, 1 at 2.49, 2 at 2.51, 1 at 2.57", "Si": "1 at 2.74"}, "Bader charge": -1.45, "Bader volume": 23.4}, {"element": "Ti", "off the straight line": 0.12, "neighbours": {"Si": "1 at 2.50, 1 at 2.57", "Ti": "1 at 2.58, 1 at 2.61, 1 at 2.69, 1 at 2.71, 1 at 2.74, 1 at 2.75, 1 at 2.77"}, "Bader charge": 0.23, "Bader volume": 15.3, "moment": 0.49}], "structure": {"elements, in order": "Si46Ti49", "positions": [[2.9895, 2.7168, 0.6746], [6.2439, 2.7359, 1.7703], [6.8392, 0.9215, -6.7348], [10.0291, 0.9187, -0.7381], [6.2329, 2.744, 6.7994], [6.8112, 0.9206, -1.7761], [10.0364, 0.9024, 4.2654], [9.4512, 2.7218, 0.705], [12.6877, 2.7169, 1.7704], [6.75, 0.8991, 3.2183], [3.5337, 0.899, -0.7538], [9.4764, 2.7202, 5.7062], [6.2205, 2.7393, -3.2211], [6.8014, 0.9144, 8.2101], [10.0208, 4.5528, -0.7002], [9.5034, 6.2352, -4.3349], [12.7561, 6.3647, -3.2079], [6.7881, 4.5502, -1.7706], [10.0321, 4.5366, 4.2664], [9.4633, 6.3697, 0.7242], [12.7192, 6.3524, 1.7755], [6.8042, 4.5721, 3.2089], [3.5517, 4.5503, -0.7122], [9.4732, 6.3544, 5.7131], [6.1806, 6.3814, -3.1941], [13.335, 4.5532, -1.7429], [10.0324, 8.1711, 4.2843], [9.4691, 9.9846, 0.7069], [12.745, 9.9596, 1.7808], [13.294, 8.1701, -6.7448], [9.7262, 3.5643, -4.9012], [15.9933, 6.3481, 0.7438], [6.2087, 6.3625, 1.7771], [13.2534, 4.5507, 3.2263], [16.5532, 8.1755, -0.7003], [15.9992, 10.0283, -4.3003], [12.7216, 9.9873, 6.7758], [13.3019, 8.1769, -1.7635], [10.0331, 8.1292, -5.6859], [15.9757, 9.9899, 0.726], [12.7265, 10.0027, -8.1868], [13.3163, 8.144, 3.2291], [10.0449, 8.1715, -0.7235], [9.4763, 9.9783, -4.2709], [12.7276, 9.9873, -3.2163], [6.7833, 8.1768, -1.7569], [4.437, 0.8906, 1.7641], [8.5336, 2.8113, -6.97], [5.5151, 2.8161, 4.374], [1.1472, 0.9184, 0.6428], [10.914, 0.9289, -3.1405], [8.6463, 2.7503, -1.9353], [11.8564, 2.7411, -0.6448], [7.6458, 0.9432, -4.3326], [10.8837, 0.9039, 1.8516], [8.6068, 2.7116, 3.1318], [5.3433, 2.7192, -5.6382], [7.6434, 0.9013, 0.6446], [4.4096, 0.9075, -3.1451], [8.6324, 2.7307, 8.1164], [5.3673, 2.7228, -0.6397], [7.6535, 0.9084, 5.636], [10.9597, 4.6026, -3.0328], [8.6112, 6.3684, -1.8726], [11.8667, 6.3567, -0.637], [7.5385, 4.6007, -4.3377], [10.8788, 4.545, 1.8513], [8.6164, 6.3654, 3.138], [11.8431, 6.3639, 4.3586], [7.6462, 4.5561, 0.6347], [10.8925, 4.5396, 6.8523], [15.1374, 6.3717, -1.8423], [5.3593, 6.3637, -0.627], [7.6575, 4.5407, 5.6335], [10.9024, 8.1723, 1.8618], [8.6239, 9.9764, 3.1382], [11.8607, 9.954, 4.3622], [7.6395, 8.1774, 0.6523], [4.3883, 4.5172, 1.902], [8.6155, 6.3043, -6.8222], [11.8555, 6.3223, -5.6183], [14.1691, 4.5311, 0.6723], [10.8813, 8.1826, 6.8586], [15.1236, 9.9845, -1.8579], [18.3708, 10.0025, -0.6309], [14.1656, 8.1767, -4.3388], [10.9006, 8.1682, -8.1007], [15.1171, 9.977, 3.1473], [11.8613, 9.9882, -5.6289], [14.1669, 8.1573, 0.6494], [10.8935, 8.1448, -3.1379], [8.6108, 9.9761, -1.8635], [11.8717, 9.9943, -0.6392], [14.1709, 8.1471, 5.6472], [3.5233, 1.1386, 4.2814]]}}}, "along c": {"the hops in one period of r²SCAN's route, each in some orientation and sense": [16, 13, 12, 1, 9, 14, 15, 16, 13, 12, 1, 9, 14, 15], "limiting hop": {"r²SCAN": 16, "PBEsol": 16, "RPBE": 16}, "energies and rates": "the same as along a", "log10 of the defect's own diffusion coefficient at 300 °C, in cm²/s": {"r²SCAN": -28.4, "PBEsol": -27.2, "RPBE": -25.2}}}, "for reference, copper's vacancy, calculated alike": {"migration barrier, eV": {"r²SCAN": 0.81, "PBEsol": 0.82, "RPBE": 0.69}, "activation energy, with its formation, eV": {"r²SCAN": 1.96, "PBEsol": 2.07, "RPBE": 1.68}}, "doubts": ["Some of these results are doubtful; see the notes after them."], "notes_on_the_results": {"doubts": ["The search found other magnetic states, lower by up to 0.18 eV in r²SCAN and 0.04 eV in RPBE. Their energies are used, but their structures weren't relaxed again. r²SCAN tends to overstate metals' magnetism."]}, "run_times": ["r²SCAN relaxation of the crystal, and its stresses in each functional, in our DFT code (8 atoms): 76 s on 16 vCPUs (AMD EPYC).", "r²SCAN relaxation in our DFT code (96 atoms): 12 s on 16 vCPUs (AMD EPYC).", "r²SCAN single point, with a search for lower electronic states, in our DFT code, 7 runs (95 to 96 atoms): 19 to 35 s each on one H100.", "PBEsol single point, with a search for lower electronic states, in our DFT code, 28 runs (95 to 96 atoms): 13 to 23 s each on one H200.", "RPBE single point, with a search for lower electronic states, in our DFT code, 29 runs (95 to 96 atoms): 15 to 31 s each on one H200.", "r²SCAN vibrations in our DFT code, 4 runs (95 to 96 atoms): 20 to 641 s each on one H200.", "search for forms and paths on a learned potential (95 atoms): 2,783 s on 16 vCPUs (AMD EPYC).", "r²SCAN single points on proposed structures in our DFT code, 7 runs (95 atoms): 12 to 19 s each on one H200.", "r²SCAN single points on proposed structures in our DFT code (95 atoms): 18 s on one H100.", "r²SCAN relaxation in our DFT code, 13 runs (95 atoms): 8 to 13 s each on one H200.", "r²SCAN relaxation in our DFT code, 2 runs (95 atoms): 9 s each on one H100.", "r²SCAN climbing-image elastic band in our DFT code, 13 runs (95 atoms): 19 to 42 s each on one H200.", "r²SCAN climbing-image elastic band in our DFT code, 5 runs (95 atoms): 21 to 30 s each on one H100.", "r²SCAN single point, with a search for lower electronic states, in our DFT code, 26 runs (95 atoms): 22 to 45 s each on one H200.", "PBEsol single point, with a search for lower electronic states, in our DFT code, 5 runs (95 atoms): 14 to 27 s each on one H100.", "RPBE single point, with a search for lower electronic states, in our DFT code, 4 runs (95 atoms): 16 to 20 s each on one H100.", "r²SCAN vibrations in our DFT code (95 atoms): 703 s on one H100."]}